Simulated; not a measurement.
{"property": "nucleation of a metal on a surface: a small cluster, flat against heaped", "metal": "Ag", "atoms": 4, "substrate": "monolayer 1T-HfS₂", "series": ["Ag clusters on monolayer 1T-HfS₂, by the number of atoms", "Clusters of 4 atoms on monolayer 1T-HfS₂, by the metal", "Clusters of 4 Ag atoms, by the substrate"], "slab": "It's one free-standing layer. Its cell has 48 atoms.", "method": "Plane-wave PAW DFT in our DFT code, with a dipole correction, a 2×2 k-mesh and 0.03 eV of Gaussian smearing, from which the energies are extrapolated to none. r²SCAN+rVV10 (cutoff 450 eV) chose the structures. PBEsol (420 eV) and rev-vdW-DF2 (420 eV) relaxed those again wherever they give a value, with no wider search. Each of these has its own lattice constant. HSE06+D3(BJ) (420 eV) gives single points on r²SCAN+rVV10's structures. r²SCAN+rVV10 in VASP (600 eV) gives single points on r²SCAN+rVV10's structures, for which two starts of the spins were tried. In our DFT code each final energy had a search for lower electronic states with collinear spins, which doesn't try every magnetic order. There is no spin–orbit, zero-point or thermal term, and no vibrations were calculated. The free atom is in each method's lowest state, which needn't be the real atom's.", "search": "The learned potentials PET-MAD-S v1.6.0 and PET-OMat-S v1.0.0 (with D3) and a third one relaxed 450 random, grown and altered starts, and any that split or came within 4.3 Å of its periodic image was dropped. r²SCAN+rVV10 at 450 eV on a 1×1 k-mesh shifted off Γ began to relax 13 of their low structures, and went on with 7, of which 4 had the full settings. A potential also chose some of the relaxations' steps, but every structure here ends on DFT's own forces (at most 0.06 eV/Å, or 0.08 in the other relaxed methods).", "definitions": "A cluster is heaped if an atom sits on top of others, or stands over 1.2 Å above one and clearly further from the slab, so an upright one counts. Any other is called flat, and can be tilted, puckered or even three-dimensional. Either may be a saddle. One under which a bond of the slab has parted counts apart, as reacted. Reactions, alloying and defects weren't searched for. But for their difference, the energies are of the lower of flat and heaped, and a positive binding is a gain.", "known_errors": "This method missed our own marks against measurements. In r²SCAN+rVV10, dimers' binding on metals had a median error of 47% (0.09 eV; always guessing the measured median gives 34%), too strong in 6 of 14, with the right sign in 10 of 11 changes over 0.1 eV. Lone atoms' binding, nearly all on metals, had a median error of 26% (0.53 eV; always guessing the measured median gives 15%), too strong in 21 of 26, with the right sign in 48 of 62 changes over 0.1 eV. Whether the flat cluster of six is the lower gave the observed wetting in 50 of 59 pairs, and wrongly said 'wets' in 9 and 'does not wet' in 0, while guessing that metals alone are wetted gets 50. No nitride, silica or passivated face was among these. A search of twice the effort from another seed, on 25 random pairs of this sort, ended over 0.1 eV lower for 8 of 129 structures and as much higher for 1 (by at most 1.2 eV, or 11% of that one's binding against free atoms). It found 6 forms that the first hadn't, and missed 3. With a denser mesh (and a metal one layer thicker) or a wider sheet, the binding per atom of 12 clusters of four against free atoms moved by at most 0.09 eV (2%). Heaped less flat moved by at most 0.11 eV (10% of its mean size), but for one case whose new search missed the lowest heap, by 2.0 eV.", "doubts": ["Some of these results are doubtful; see the notes after them."], "energies_eV": {"heaped less flat, for the whole cluster (positive if flat is lower)": {"r²SCAN+rVV10": -0.54, "PBEsol": -0.75, "rev-vdW-DF2": -0.4, "HSE06+D3(BJ)": -0.49, "r²SCAN+rVV10 in VASP": -0.53}, "binding per atom, against lone adatoms": {"r²SCAN+rVV10": 0.44, "PBEsol": 0.31, "rev-vdW-DF2": 0.39, "HSE06+D3(BJ)": 0.4}, "binding of the last atom, against a lone adatom": {"r²SCAN+rVV10": 0.55, "PBEsol": 0.5, "rev-vdW-DF2": 0.41}, "energy per atom over the bulk metal": {"r²SCAN+rVV10": 1.25, "PBEsol": 1.08, "rev-vdW-DF2": 1.06}, "binding per atom, against free atoms": {"r²SCAN+rVV10": 1.92, "PBEsol": 2.01, "rev-vdW-DF2": 1.7, "HSE06+D3(BJ)": 1.79, "r²SCAN+rVV10 in VASP": 1.91}, "binding against two clusters, of 2 and 2 atoms": {"r²SCAN+rVV10": 1.82, "PBEsol": 1.78, "rev-vdW-DF2": 1.58, "HSE06+D3(BJ)": 1.71}}, "agreement_on_the_sign": {"heaped less flat, for the whole cluster (positive if flat is lower)": "all 4 methods agree", "binding per atom, against lone adatoms": "all 4 methods agree"}, "structures_in_r²SCAN+rVV10": {"surface_cell_ang": [[14.53, 0.0], [7.27, 12.59]], "flat": {"shape": "planar", "raised_atoms": 0, "distances_between_neighbours_ang": [2.66, 2.7, 2.71, 2.71, 2.72], "each_atom's_nearest_in_the_slab_ang": ["S 2.53", "S 2.49", "S 2.52", "S 2.66"], "heights_over_the_clean_slab's_highest_atom_but_H_ang": [2.36, 2.22, 2.42, 2.6], "largest_move_of_a_slab_atom_but_H_ang": 0.09, "bader_charge_e": 0.77, "atoms'_Hirshfeld_moments_muB": [0.0, -0.1, -0.1, 0.0], "moment_of_the_cell_muB": -0.3, "work_function_eV": 4.44, "binding_within_the_cluster_lifted_off_and_frozen_eV": 5.01, "binding_of_that_frozen_cluster_to_the_slab_eV": 2.13, "distance_to_its_periodic_image_ang": 10.5, "atoms_from_its_middle_ang": ["Ag 0.60 1.20 -0.04", "Ag 2.10 -1.06 -0.18", "Ag -2.11 1.04 0.02", "Ag -0.59 -1.17 0.20"], "nearest_slab_atoms_ang": ["S 3.14 -1.45 -2.41", "S -2.29 1.67 -2.41", "S 1.34 1.68 -2.41", "S -0.48 -1.47 -2.45"]}, "heaped": {"shape": "three-dimensional", "raised_atoms": 1, "distances_between_neighbours_ang": [2.68, 2.72, 2.72, 2.78, 2.78, 3.35], "each_atom's_nearest_in_the_slab_ang": ["S 2.58, S 2.59", "S 2.63, S 2.65, S 2.87", "S 4.17", "S 2.63, S 2.66, S 2.88"], "heights_over_the_clean_slab's_highest_atom_but_H_ang": [1.79, 1.69, 3.79, 1.69], "largest_move_of_a_slab_atom_but_H_ang": 0.18, "bader_charge_e": 1.12, "atoms'_Hirshfeld_moments_muB": [0.0, 0.0, 0.0, 0.0], "moment_of_the_cell_muB": 0.0, "work_function_eV": 3.99, "binding_within_the_cluster_lifted_off_and_frozen_eV": 4.17, "binding_of_that_frozen_cluster_to_the_slab_eV": 3.51, "distance_to_its_periodic_image_ang": 11.2, "atoms_from_its_middle_ang": ["Ag 0.00 -1.55 -0.45", "Ag -1.68 0.66 -0.55", "Ag 0.00 0.23 1.55", "Ag 1.68 0.67 -0.55"], "nearest_slab_atoms_ang": ["S 1.82 -1.62 -2.29", "S -1.82 -1.62 -2.29", "S 3.56 1.49 -2.19", "S -3.56 1.49 -2.19", "S 0.00 1.56 -2.40", "Hf -1.84 0.47 -3.86", "Hf 1.83 0.47 -3.86"]}}, "states_in_HSE06+D3(BJ)": {"flat": {"moment_of_the_cell_muB": 0.0, "work_function_eV": 4.29}, "heaped": {"moment_of_the_cell_muB": 1.0, "work_function_eV": 3.8}, "clean slab": {"band_edges_from_the_vacuum_on_a_3x3_mesh_through_Gamma_eV": [-7.02, -4.89]}, "D3's_part_of_heaped_less_flat_which_can_jump_with_coordination_eV": -0.06}, "lone_adatom": {"binding_against_the_free_atom_eV": {"r²SCAN+rVV10": 1.48, "PBEsol": 1.7, "rev-vdW-DF2": 1.31, "HSE06+D3(BJ)": 1.39}, "in_r²SCAN+rVV10": {"each_atom's_nearest_in_the_slab_ang": ["S 2.56, S 2.56, S 2.56"], "heights_over_the_clean_slab's_highest_atom_but_H_ang": [1.45], "largest_move_of_a_slab_atom_but_H_ang": 0.16, "bader_charge_e": 0.54, "atoms'_Hirshfeld_moments_muB": [0.0], "moment_of_the_cell_muB": 0.0, "work_function_eV": 4.6}}, "free_atom's_unpaired_electrons": {"r²SCAN+rVV10": 1.0, "PBEsol": 1.0, "rev-vdW-DF2": 1.0, "HSE06+D3(BJ)": 1.0, "r²SCAN+rVV10 in VASP": 1.0}, "bulk_metal_cohesive_energy_eV": {"r²SCAN+rVV10": 3.17, "PBEsol": 3.09, "rev-vdW-DF2": 2.77}, "clean_slab_in_r²SCAN+rVV10": {"band_edges_from_the_vacuum_on_a_3x3_mesh_through_Gamma_eV": [-6.71, -5.08]}, "other_runs": "Those of the lone adatom, the clean slab and the other references are in this pair's record of two atoms, and each smaller cluster's in its own.", "notes_on_the_results": {"doubts": ["The program questioned the state or energy of the lone adatom in HSE06+D3(BJ) (excitonic_instability), the flat cluster in HSE06+D3(BJ) (excitonic_instability) and the heaped cluster in HSE06+D3(BJ) (excitonic_instability)."]}, "run_times": ["relaxations with a learned potential, and not DFT, 5 runs (52 atoms): 1 to 8 s each on one shared H100.", "search for a cluster's structures on the learned potential PET-MAD-S v1.6.0 (52 atoms): 151 s on 8 vCPUs (AMD EPYC).", "search for a cluster's structures on the learned potential PET-OMat-S v1.0.0 (52 atoms): 162 s on 8 vCPUs (AMD EPYC).", "r²SCAN+rVV10 points of a first look at a cluster, in our DFT code, 5 runs (52 atoms): 168 to 306 s each on 8 vCPUs (AMD EPYC 9755).", "r²SCAN+rVV10 points of a first look at a cluster (first steps chosen on PET-MAD-S v1.6.0, corrected to them), in our DFT code, 4 runs (52 atoms): 219 to 275 s each on 8 vCPUs (AMD EPYC 9755, Intel Xeon).", "r²SCAN+rVV10 points of a first look at a cluster (first steps chosen on PET-OMat-S v1.0.0, corrected to them), in our DFT code, 4 runs (52 atoms): 223 to 251 s each on 8 vCPUs (AMD EPYC 9755).", "r²SCAN+rVV10 points that relax a cluster (first steps chosen on PET-OMat-S v1.0.0, corrected to them), in our DFT code (52 atoms): 111 s on 8 vCPUs (AMD EPYC 9755).", "r²SCAN+rVV10 points that relax a cluster, in our DFT code (52 atoms): 224 s on 8 vCPUs (AMD EPYC 9755).", "r²SCAN+rVV10 points that relax a cluster (first steps chosen on PET-MAD-S v1.6.0, corrected to them), in our DFT code (52 atoms): 1,345 s on 8 vCPUs (AMD EPYC 9755).", "r²SCAN+rVV10 points that relax a cluster, with the search for lower states (first steps chosen on PET-OMat-S v1.0.0, corrected to them), in our DFT code (52 atoms): 569 s on 16 vCPUs (AMD EPYC).", "r²SCAN+rVV10 points that relax a cluster, with the search for lower states, in our DFT code, 2 runs (52 atoms): 532 to 1,261 s each on 16 vCPUs (AMD EPYC, Intel Xeon Platinum 8375C).", "r²SCAN+rVV10 points that relax a cluster, with the search for lower states (first steps chosen on PET-MAD-S v1.6.0, corrected to them), in our DFT code (52 atoms): 523 s on 16 vCPUs (AMD EPYC).", "PBEsol points that relax a cluster, with the search for lower states (first steps chosen on PET-OMat-S v1.0.0, corrected to them), in our DFT code (52 atoms): 144 s on 16 vCPUs (Intel Xeon).", "rev-vdW-DF2 points that relax a cluster, with the search for lower states (first steps chosen on PET-OMat-S v1.0.0, corrected to them), in our DFT code (52 atoms): 219 s on 16 vCPUs (Intel Xeon).", "HSE06+D3(BJ) single point of a cluster on its slab, with the search for lower states, in our DFT code, 2 runs (52 atoms): 4,715 to 5,885 s each on 32 vCPUs (AMD EPYC 9755).", "r²SCAN+rVV10 single points of a cluster lifted off its slab, with the search for lower states, in our DFT code, 2 runs (4 atoms): 59 to 179 s each on 8 vCPUs (AMD EPYC 9755, Intel Xeon).", "PBEsol points that relax a cluster, with the search for lower states (first steps chosen on PET-MAD-S v1.6.0, corrected to them), in our DFT code (52 atoms): 273 s on 16 vCPUs (Intel Xeon).", "rev-vdW-DF2 points that relax a cluster, with the search for lower states (first steps chosen on PET-MAD-S v1.6.0, corrected to them), in our DFT code (52 atoms): 202 s on 16 vCPUs (Intel Xeon 6975P-C)."]}